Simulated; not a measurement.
{"formula": "Li4CrPo3O12", "space_group": "P2", "property": "Bader charges", "method": {"name": "r²SCAN, with Bader's analysis of the density", "program": "our DFT code", "known_error": "In our tests on over 100 crystals, our DFT code's and VASP's mean charges of an element differed by 0.01 e in the median, and by about 0.3 e at most, in perchlorates, where our DFT code's match a calculation with all the electrons."}, "notes": ["Sites are numbered by element in the order of the structure's list, and are given only where an element's atoms differ by 0.05 e or more.", "A Bader charge is not an oxidation state: in a salt it's usually smaller, and in an alloy it also counts how the atoms share the space.", "Our own script averages the atoms' charges, and gives any maximum of the density on a bond between two like atoms of a non-metal or metalloid to those atoms.", "The values leave out spin–orbit coupling.", "The remaining notes are on the crystal's structure and ground state.", "Nearly all the compounds of Po from which the hull is built are copies of like elements' compounds, so a missing competing phase is likelier than usual.", "r²SCAN can choose the wrong magnetic order, or give one to a crystal that really has none."], "caution": "The crystal's structure or ground state is in some doubt; see the notes after the results.", "values": {"mean_charges_e": {"Li": 0.91, "Cr": 2.09, "Po": 2.79, "O": -1.17}, "charges_of_unlike_sites_e": {"Po1": 2.92, "Po2": 2.95, "Po3": 2.48, "O1": -1.17, "O2": -1.18, "O3": -1.21, "O4": -1.11, "O5": -1.2, "O6": -1.17}, "mean_basin_volumes_Å3": {"Li": 3.3, "Cr": 6.8, "Po": 13.5, "O": 14.7}}, "structure": {"cell": {"a": 4.99, "b": 8.959, "c": 5.297, "beta": 93.68}, "sites": [["Li", "1a", 0, 0, 0], ["Li", "1b", 0, 0.3991, 0.5], ["Li", "1c", 0.5, 0.8175, 0], ["Li", "1d", 0.5, 0.4999, 0.5], ["Cr", "1a", 0, 0.5871, 0], ["Po", "1b", 0, 0.761, 0.5], ["Po", "1c", 0.5, 0.3016, 0], ["Po", "1d", 0.5, 0.0856, 0.5], ["O", "2e", 0.2029, 0.7465, 0.1728], ["O", "2e", 0.2046, 0.5909, 0.6977], ["O", "2e", 0.2346, 0.918, 0.686], ["O", "2e", 0.2404, 0.4532, 0.1604], ["O", "2e", 0.2731, 0.1332, 0.1454], ["O", "2e", 0.2906, 0.2801, 0.6595]], "relaxed_in": "r²SCAN", "starting_structure": "a guess, made by putting other elements into another crystal's structure, with its cell estimated from like compounds, by learned potentials and a fit to DFT's volumes"}, "ground_state": {"method": "r²SCAN", "program": "our DFT code", "energy_above_hull_meV_per_atom": 152, "magnetic_order": "antiferromagnetic"}, "notes_on_the_results": {"notes": ["The remaining notes are on the crystal's structure and ground state.", "The ground state's band edges weren't searched for again with spin–orbit coupling, so its gap with that may be too wide.", "Without a U, the gap in r²SCAN of a compound with moments on an open d shell can be several times too narrow."]}, "run_times": {"this_property": ["Our DFT code, r²SCAN single point with Bader charges (40 atoms, 90 k-points, spin-polarised): 3.7 min on 16 vCPUs (Intel Xeon)."]}}